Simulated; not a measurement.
{"formula": "Ca3LaRhO6", "space_group": "R-3c", "property": "effective masses", "method": {"name": "r²SCAN without spin–orbit coupling or phonons, as the bare bands' conductivity masses, averaged over each edge's carriers at 300 K", "program": "The DFT code and BoltzTraP2 26.3.1"}, "notes": ["A carrier's mass is the harmonic mean over directions.", "The distance to the next band is the least at one k-point, among the states within 0.1 eV of the edge.", "Coordinates of k are in the reciprocal axes of the conventional cell.", "The remaining notes are on the crystal's structure and ground state.", "In our tests on compounds of Rh, Ir, Pd, Pt or Au with oxygen or a halogen, the gap in r²SCAN was typically 30 to 50% narrower than HSE06's, which may itself be too wide."], "caution": "Some of these results are doubtful; see the notes after them.", "values": {"electron_mass_mₑ": 4.1, "electron_masses_by_direction_mₑ": {"in the ab plane": 4.3, "along c": 3.8}, "electron_density_of_states_mass_mₑ": 14, "effective_density_of_conduction_states_at_300_K_per_cm3": 1.3e+21, "conduction_bottom_at": "Γ", "distance_to_the_next_conduction_band_eV": 0.0, "hole_mass_mₑ": 3.3, "hole_masses_by_direction_mₑ": {"in the ab plane": 3.8, "along c": 2.6}, "hole_density_of_states_mass_mₑ": 6.8, "effective_density_of_valence_states_at_300_K_per_cm3": 4.4e+20, "valence_top_at": "zone-boundary point k = (0.5, 0.5, 0)", "distance_to_the_next_valence_band_eV": 0.06}, "structure": {"cell": {"a": 9.388, "c": 11.453}, "sites": [["Ca", "18e", 0.3717, 0, 0.25], ["La", "6a", 0, 0, 0.25], ["Rh", "6b", 0, 0, 0], ["O", "36f", 0.0356, 0.1974, 0.3973]], "relaxed_in": "r²SCAN", "starting_structure": "a guess, made by putting other elements into a known structure and scaling its cell"}, "ground_state": {"method": "r²SCAN", "program": "dft", "energy_above_hull_meV_per_atom": 104, "magnetic_order": "none"}, "notes_on_the_results": {"notes": ["Two bands meet at the conduction bottom, to within 5 meV.", "HSE06 puts the conduction bottom near k = (0.25, 0.25, 0), so the electrons' masses may differ from these."], "on_the_method": {"known_error": "We have no test on bands as narrow as its electrons' and holes', whose masses depend strongly on the functional, and whose real carriers often hop as small polarons."}}, "run_times": {"this_property": ["r²SCAN single point with band energies, 3 runs (22 atoms, 32 k-points): from 9 s (bands at 1 k-point) to 18 s (bands at 28 k-points) on 4 vCPUs (AMD EPYC), summing to 38 s.", "r²SCAN single point with band energies, 4 runs (22 atoms, 32 k-points): from 20 s (bands at 180 k-points) to 43 s (bands at 320 k-points) on 16 vCPUs (AMD EPYC), summing to 2.0 min.", "BoltzTraP2, band interpolation and Boltzmann transport (22 atoms, 8 bands, 428 irreducible k-points): 13 s on 4 vCPUs (AMD EPYC).", "Together these used 35 vCPU-minutes."]}}